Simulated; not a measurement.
{"formula": "RaCaMgP2", "space_group": "Cmc2_1", "property": "band gap", "method": {"name": "HSE06, without phonons or spin–orbit coupling, but for the values that name the coupling", "program": "dft", "known_error": "In our tests on 150 semiconductors to which it gave 1 to 4 eV, HSE06 missed the measured gap by 0.3 eV on average, and was up to about 1 eV too narrow in ionic ones."}, "notes": ["The change that spin–orbit coupling makes to the gap is from HSE06 made self-consistent with it.", "Coordinates of k are in the reciprocal axes of the conventional cell.", "The remaining notes are on the crystal's structure and ground state.", "Nearly all the compounds of Ra from which the hull is built are copies of like elements' compounds, so a missing competing phase is likelier than usual."], "structure": {"cell": {"a": 4.375, "b": 17.716, "c": 6.992}, "sites": [["Ra", "4a", 0, 0.1982, 0], ["Ca", "4a", 0, 0.0252, 0.2863], ["Mg", "4a", 0, 0.4096, 0.1201], ["P", "4a", 0, 0.1576, 0.5283], ["P", "4a", 0, 0.4485, 0.4936]], "relaxed_in": "r²SCAN+rVV10", "starting_structure": "a guess, made by putting other elements into another crystal's structure, with its cell estimated from like compounds, by learned potentials and a fit to DFT's volumes"}, "values": {"band_gap_eV": 1.39, "gap_type": "indirect", "valence_top_at": "Γ", "conduction_bottom_at": "zone-boundary point k = (0, 1, 0)", "least_direct_gap_eV": 1.51, "least_direct_gap_at": "zone-boundary point k = (0, 1, 0)", "band_gap_with_spin_orbit_eV": 1.39, "least_direct_gap_with_spin_orbit_eV": 1.52}, "ground_state": {"method": "r²SCAN+rVV10", "program": "dft", "energy_above_hull_meV_per_atom": 0, "band_gap_eV": 1.06, "band_gap_with_spin_orbit_eV": 1.06, "magnetic_order": "none"}, "run_times": {"this_property": ["HSE06 single point with band energies (10 atoms, 48 k-points, bands at 2 k-points): 36 s on 16 vCPUs (Intel Xeon).", "HSE06 single point (10 atoms, 36 k-points): 17 s on 16 vCPUs (Intel Xeon).", "HSE06+SOC single point (10 atoms, 36 k-points): 38 min on 32 vCPUs (Intel Xeon).", "Together these used 20 vCPU-hours."]}}